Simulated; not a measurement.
{"property": "binding of a point defect to a dislocation", "host": "Nb", "host_structure": "bcc", "dislocation": "1/2⟨111⟩ edge dislocation", "burgers_vector": "1/2⟨111⟩, 2.83 Å long", "line": "⟨112⟩", "glide_plane": "{110}", "defect": "Cu in place of Nb", "series": ["Substitutes for Nb, and its vacancy, at the 1/2⟨111⟩ edge dislocation in Nb, by defect", "Cu in place of Nb at the dislocations of Nb, by dislocation", "Substitutional Cu at the 1/2⟨111⟩ edge dislocation in bcc elements, by host"], "definition": "The defect's energy in the perfect crystal less that at its best place found at the core, each over the same cell without it, so that a positive value means attraction. The defect is defined by the atoms added and removed, and may take any shape.", "cell": "A periodic cell of 414 atoms, 8.0 Å long along the line, has two straight dislocations of opposite sign. Each lies 20 Å from the nearest other, and the cell was strained to cancel its mean normal stresses across the line, which leaves shear stresses of up to 0.2 GPa. One dislocation takes the defect.", "method": "Plane-wave PAW DFT in our DFT code, at 0 K, with no vibrations or spin–orbit coupling. Every run has a cutoff of 330 eV (the middle of its fade, and below the program's default for many elements) and Gaussian smearing of 0.25 eV. PBEsol relaxed the structures, at its own lattice. The values in r²SCAN and RPBE are single points on those, scaled to each one's own volume. Each supercell's energy follows our DFT code's search for lower electronic states, magnetic ones included. The reference is a perfect supercell of 216 atoms with the same length along the line. Forces are under 0.02 eV/Å, with the atoms over 11 Å across the line from the defect held, on a 1×1×2 k-mesh that is shifted by a quarter step. Half-shifted meshes of 2×2×8 and 3×3×8 in the two cells, run from the same moments with no new search, change PBEsol's binding by +0.06 eV, which is added to each method's value. They also decide between places within 0.08 eV.", "search": "At the core the learned potential PET-MAD made 47 relaxations, from unlike sites and from random leaps. DFT relaxed 6 structures: the lowest of those and some sites picked for their strain or bonding. The perfect crystal was searched likewise, with 1 in DFT.", "known_errors": "This kind of calculation narrowly missed its check against measurements. r²SCAN gave 9 of 13 bindings within a factor of 1.5 (median error 18%), while H in Al, N in Fe, O in Ta and Ag in Al were 36 to 70% too weak. Differences between like cases had 13 of 16 signs right, but a median error of 53%, where 50% was allowed. That covers only the hosts Al, Fe, Ni, Cu, Ag, Ta and W. In a test with embedded-atom potentials, this cell bound a vacancy 8% more strongly in W and 2% more strongly in Fe than a cell over twice as wide. In 5 DFT repeats, a line at least half as long again changed the binding by 0.015 eV (3%) on average. In 11 random cases, a search twice as wide and from another seed changed none by over 0.03 eV (3%). On nine bindings in Al, Cu, Mo and W, eight of them in smaller cells, r²SCAN in VASP differed by 0.012 eV (2%) on average, and by at most 0.035 eV (9%). On 27 in Al, Nb and Ta it differed by 0.029 eV (4%) on average, and most for Fe, whose moments differed too: by 0.12 eV (14%) in Ta, and by 0.23 eV in Nb, where our DFT code found no binding. In 58 tests of r²SCAN, PBEsol and RPBE on small cells, these settings gave forces within 0.5% of those at 600 eV with the default cores.", "binding_energy_eV": {"PBEsol": 0.58, "r²SCAN": 0.59, "RPBE": 0.52}, "agreement": "All find attraction. They span 0.07 eV, or 12% of their mean size.", "by_place": {"about": "PBEsol's binding at each unlike place that it relaxed, on the relaxations' mesh, plus the finer meshes' change of the best place's binding. So the other rows can be 0.1 eV off.", "columns": ["x from the core's middle (Å)", "y", "the clean site's volume (% over the crystal's)", "nearest atoms", "binding (eV)"], "rows": [[-0.1, -0.8, -3.1, "12 Nb at 2.53–3.11 Å", 0.58], [0.8, -0.8, -3.5, "12 Nb at 2.53–3.14 Å", 0.56], [-1.0, -0.8, -3.5, "12 Nb at 2.53–3.15 Å", 0.55], [-1.9, -0.8, -3.3, "11 Nb at 2.54–3.06 Å", 0.46], [13.4, 0.0, 0.1, "14 Nb at 2.81–3.27 Å", -0.04, "between the dislocations"], [0.4, 1.9, 12.2, "12 Nb at 2.70–3.35 Å", -0.22]]}, "structures_in_PBEsol": {"about": "Of the main states. Atoms are given in Å from the guest, with z along the line, and at the core y normal to {110}. The crystal's nearest neighbours are 2.83 Å apart. A Löwdin charge depends on its basis, and suits only a comparison of the two places.", "clean_core": {"atoms_unlike_the_crystal's_by_common_neighbour_analysis_in_8.02_ang_of_line": {"other": 13}}, "at_the_core": {"ang_from_the_core's_middle": 0.9, "side": "the extra half-plane's (compressed)", "clean_site's_Voronoi_volume_percent_over_the_crystal's": -3.1, "nearest_atoms": "12 Nb at 2.53–3.11 Å", "ang_off_its_site": 0.18, "host_atoms_that_moved_over_0.3_bonds": 0, "Lowdin_charge_e": 0.64, "moment_added_to_the_cell_muB": 0.0, "atoms": ["Cu 0.00 0.00 0.00", "Nb 2.51 0.33 0.11", "Nb -2.50 0.36 -0.10", "Nb -0.89 -2.18 1.34", "Nb 0.88 -2.19 -1.33", "Nb 0.85 0.15 2.75", "Nb -0.84 0.16 -2.75", "Nb 0.51 2.54 1.33", "Nb -0.53 2.54 -1.33", "Nb 1.66 0.23 -2.48", "Nb -1.66 0.25 2.48", "Nb -1.81 -2.14 -1.32", "Nb 1.81 -2.15 1.33", "Nb 2.74 2.74 -1.27", "Nb -2.75 2.76 1.28"]}, "in_the_perfect_crystal": {"nearest_atoms": "14 Nb at 2.81–3.24 Å", "ang_off_its_site": 0.0, "host_atoms_that_moved_over_0.3_bonds": 0, "Lowdin_charge_e": 0.63, "moment_added_to_the_cell_muB": 0.0, "atoms": ["Cu 0.00 0.00 0.00", "Nb 0.94 -2.29 -1.32", "Nb -0.94 2.29 1.32", "Nb -2.81 0.00 -0.01", "Nb 2.81 0.00 0.01", "Nb -0.94 -2.30 1.32", "Nb 0.94 2.30 -1.32", "Nb -0.93 0.00 -2.67", "Nb 0.93 0.00 2.67", "Nb -1.87 0.00 2.63", "Nb 1.87 0.00 -2.63", "Nb -1.87 2.29 -1.33", "Nb -1.87 -2.29 -1.33", "Nb 1.87 -2.29 1.33", "Nb 1.87 2.29 1.33"]}}, "run_times": ["PBEsol relaxation of the host alone in the dipole's cell, with a search for lower electronic states, in our DFT code (414 atoms): 116 s on one H200.", "a search of a defect's sites and shapes, with the learned potential PET-MAD, 2 runs (216 to 414 atoms): 62 to 76 s each on 16 vCPUs (AMD EPYC, Intel Xeon).", "PBEsol relaxation of the defect in the dipole's cell, with a search for lower electronic states, in our DFT code, 6 runs (414 atoms): 84 to 88 s each on one H100.", "PBEsol single point of the host alone in the dipole's cell, on a finer mesh, in our DFT code (414 atoms): 38 s on one H200.", "PBEsol single point of the defect in the dipole's cell, on a finer mesh, in our DFT code, 3 runs (414 atoms): 36 s each on one H100.", "r²SCAN single point of the defect in the dipole's cell, with a search for lower electronic states, in our DFT code (414 atoms): 131 s on one H100.", "r²SCAN single point of the host alone in the dipole's cell, with a search for lower electronic states, in our DFT code (414 atoms): 129 s on one H200.", "RPBE single point of the defect in the dipole's cell, with a search for lower electronic states, in our DFT code (414 atoms): 76 s on one H100.", "RPBE single point of the host alone in the dipole's cell, with a search for lower electronic states, in our DFT code (414 atoms): 71 s on one H200.", "PBEsol relaxation of the host alone in the perfect supercell, with a search for lower electronic states, in our DFT code (216 atoms): 700 s on 16 vCPUs (AMD EPYC).", "PBEsol relaxation of the defect in the perfect supercell, with a search for lower electronic states, in our DFT code (216 atoms): 29 s on one H100.", "PBEsol single point of the host alone in the perfect supercell, on a finer mesh, in our DFT code (216 atoms): 21 s on one H100.", "PBEsol single point of the defect in the perfect supercell, on a finer mesh, in our DFT code (216 atoms): 23 s on one H100.", "r²SCAN single point of the defect in the perfect supercell, with a search for lower electronic states, in our DFT code (216 atoms): 43 s on one H100.", "r²SCAN single point of the host alone in the perfect supercell, with a search for lower electronic states, in our DFT code (216 atoms): 1,502 s on 16 vCPUs (AMD EPYC).", "RPBE single point of the defect in the perfect supercell, with a search for lower electronic states, in our DFT code (216 atoms): 27 s on one H100.", "RPBE single point of the host alone in the perfect supercell, with a search for lower electronic states, in our DFT code (216 atoms): 779 s on 16 vCPUs (AMD EPYC)."]}